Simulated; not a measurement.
{"formula": "Ba2(Se2O5)(SeO3)", "space_group": "P-1", "property": "orbital make-up of the electronic states", "method": {"name": "r²SCAN, with Löwdin's projections of the states", "program": "our DFT code", "known_error": "In our tests on 61 crystals, our DFT code and VASP agreed within 0.05 eV on a centre and 1 point on a share nine times in ten, but another choice of orbitals often changes a share by 10 to 60% of itself, and typically moves a centre by 0.1 eV, or by 0.3 for an early metal's d and 0.7 for a metal's p."}, "notes": ["Our DFT code projects the states on free atoms' orbitals, made orthogonal by Löwdin's method, and our own script averages over energy, so counts and shares are approximate.", "A shell's centre is the mean energy of the middle 80% of its filled states, over all its element's atoms, and its marks are the means around their 10% and 90% points. Its count includes its share of the bonds, so a formally empty shell has one too.", "What a shell has below the lowest energy that is counted, as in the 2s bands of N, O and F, is left out, so its count can be short.", "Energies are from the valence-band top, and states are counted down to −12 eV, or −17 for Ba 5p. A shell may have gaps between its marks, so its centre is a mean and needn't be a level. Weight in a distant band can pull a mark far out, and the centre too.", "The shares of the highest filled and the lowest empty state are means over any states that are degenerate with them. Those within 0.3 eV can differ, since a flatter band nearby can outweigh that state.", "The rest of the states lies in shells that aren't named, such as most elements' outer s, or in no orbital, as between the atoms. Most metals' empty p shells aren't projected on, so their neighbours' counts and shares take in part of that weight.", "The empty d shell of Ba is projected on for the shares, and not for the counts.", "The d shell of Ba is wide enough to take in part of the neighbours' states, so its weight in the filled states can be too high.", "These states are calculated without spin–orbit coupling, which would split Ba 5p and Se 4p.", "The remaining notes are on the crystal's structure and ground state.", "The gap in r²SCAN is typically 20 to 30% too narrow, by our tests."], "caution": "The crystal's structure or ground state is in some doubt; see the notes after the results.", "structure": {"cell": {"a": 5.929, "b": 9.004, "c": 9.811, "alpha": 94.48, "beta": 95.78, "gamma": 105.14}, "sites": [["Ba", "2i", 0.1732, 0.3079, 0.0262], ["Ba", "2i", 0.2625, 0.543, 0.6465], ["Se", "2i", 0.1415, 0.1563, 0.3981], ["Se", "2i", 0.3395, 0.945, 0.836], ["Se", "2i", 0.3536, 0.6794, 0.2446], ["O", "2i", -0.1061, 0.0204, 0.2919], ["O", "2i", 0.0192, 0.2875, 0.4653], ["O", "2i", 0.0724, 0.5791, 0.1798], ["O", "2i", 0.2368, 0.7575, 0.855], ["O", "2i", 0.2681, 0.0347, 0.9728], ["O", "2i", 0.3027, 0.2431, 0.2818], ["O", "2i", 0.4001, 0.6173, 0.4001], ["O", "2i", 0.509, 0.5823, 0.1491]], "relaxed_in": "r²SCAN", "starting_structure": "a guess, made by putting other elements into another crystal's structure, and relaxing or resizing it with learned potentials"}, "values": {"filled_shells": {"Ba 5p": {"electrons_per_atom": 5.9, "centre_eV": -10.35, "lower_mark_eV": -10.9, "upper_mark_eV": -8.8}, "Se 4p": {"electrons_per_atom": 2.2, "centre_eV": -4.54, "lower_mark_eV": -7.1, "upper_mark_eV": -1.4}, "O 2p": {"electrons_per_atom": 5.0, "centre_eV": -2.34, "lower_mark_eV": -6.1, "upper_mark_eV": -0.6}}, "shares_within_0.3_eV_of_the_valence_band_top_percent": {"O 2p": 71, "Se 4p": 13, "Ba 5d": 3, "the rest": 13}, "shares_within_0.3_eV_of_the_conduction_band_bottom_percent": {"Se 4p": 59, "O 2p": 22, "Ba 5d": 4, "the rest": 16}, "shares_of_the_highest_filled_state_percent": {"O 2p": 70, "Se 4p": 14, "Ba 5d": 3, "the rest": 14}, "shares_of_the_lowest_empty_state_percent": {"Se 4p": 58, "O 2p": 20, "Ba 5d": 5, "the rest": 16}}, "ground_state": {"method": "r²SCAN", "program": "our DFT code", "energy_above_hull_meV_per_atom": 31, "magnetic_order": "none"}, "notes_on_the_results": {"notes": ["The highest energy at which Ba 5p holds most of the states is −10.08 eV, and the next band begins 0.15 eV above that.", "The remaining notes are on the crystal's structure and ground state.", "The crystal's relaxation moved far from the starting structure."]}, "run_times": {"this_property": ["Our DFT code, r²SCAN single point with density of states, 2 runs (26 atoms, 45 k-points, 420-point k-mesh for the density of states): 2.1 to 2.2 min each on 16 vCPUs (AMD EPYC).", "Of these, the runs added for the analysis of the shells (methods run: r²SCAN) used 35 vCPU-minutes.", "Of these, the runs added for the analysis of the band edges (methods run: r²SCAN) used 33 vCPU-minutes.", "A calculation may also rest on runs that weren't added for it."]}}